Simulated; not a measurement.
{"formula": "LaPt3P", "space_group": "P4mm", "property": "plasma frequency and Fermi velocity", "method": {"name": "r²SCAN", "program": "The DFT code and BoltzTraP2 26.3.1", "known_error": "In our tests on 28 metals, its plasma frequencies missed the measured ones by 13% in the median and were mostly too high, most of all in the magnets Fe and FeSn, at 1.7 and 2.6 times the measured."}, "notes": ["BoltzTraP2 interpolated the bands from 220 irreducible k-points. The sums over the Fermi surface are at 300 K, without spin–orbit coupling. The plasma frequency is Drude's, unscreened. All electrons are taken to have one mean free path λ, which isn't calculated. Correlations that make electrons heavier are left out."], "values": {"plasma_frequency_eV": 3.84, "rms_fermi_velocity_1e5_m_per_s": 4.43, "resistivity_times_mean_free_path_1e-16_ohm_m2": 16.0, "lowest_plasma_frequency_eV": 3.74, "highest_plasma_frequency_eV": 4.03, "resistivity_times_mean_free_path_along_best_axis_1e-16_ohm_m2": 15.4, "resistivity_times_mean_free_path_along_worst_axis_1e-16_ohm_m2": 16.3}, "structure": {"cell": {"a": 4.091, "c": 5.487}, "sites": [["La", "1a", 0, 0, 0], ["Pt", "1b", 0.5, 0.5, 0.1528], ["Pt", "2c", 0.5, 0, 0.5107], ["P", "1b", 0.5, 0.5, 0.7352]], "relaxed_in": "r²SCAN", "starting_structure": "a guess, made by putting other elements into another crystal's structure, and relaxing or resizing it with learned potentials"}, "ground_state": {"method": "r²SCAN", "program": "dft", "energy_above_hull_meV_per_atom": 15, "magnetic_order": "none"}, "notes_on_the_results": {"notes": ["The plasma frequency is 3.74 eV in the ab plane and 4.03 along c, with a root mean square of 3.84. On their own k-mesh, these sums have 0.53 states per eV and atom at the Fermi level.", "The resistivity times λ is 16.3 × 10⁻¹⁶ Ω m² in the ab plane and 15.4 along c, with a harmonic mean of 16.0.", "The remaining notes are on the crystal's structure and ground state.", "The crystal lies 15 meV per atom above another structure of this formula, one from our own calculations in space group P4/nmm."]}, "run_times": {"this_property": ["r²SCAN single point with band energies, 3 runs (5 atoms, 490 k-points): from 13 s (bands at 90 k-points) to 25 s (bands at 320 k-points) on 4 vCPUs (AMD EPYC), summing to 53 s.", "BoltzTraP2, band interpolation and Boltzmann transport, 2 runs (5 atoms, 4 bands): 5 s (90 irreducible k-points) and 5 s (220 irreducible k-points) on 4 vCPUs (AMD EPYC).", "Together these used 4.2 vCPU-minutes."]}}